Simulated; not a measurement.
{"material": "amorphous Al₄₅Si₃₉Mg₈Sc₈ oxide", "family": "silicate, aluminate and oxynitride glasses", "design": {"Al": 45, "Mg": 8, "Sr": 0, "La": 0, "Y": 0, "Sc": 8, "Ta": 0, "Ti": 0, "nitrogen": 0}, "nominal_atomic_percent": {"Al": 16.95, "Si": 14.69, "Mg": 3.01, "Sc": 3.01, "O": 62.34}, "method": "One small cell of this glass, which a learned potential quenched from the melt. r²SCAN in the DFT code relaxed the atoms without spin, in a cell whose volume the potential had set, and HSE06 was run on the result. A gap lies between a cell's highest filled and lowest empty levels at Γ, so tail and defect states count. The formation energy is from the elements' crystals and O₂ and N₂ molecules, with no correction. The quench is many orders of magnitude faster than any real melt's, and the glass has no hydrogen or pores, so a deposited film may be denser or lighter. This composition may crystallise or unmix when it is really melted.", "check_against_measurements": "None of these values has been checked against measurements.", "atoms_in_the_cell": {"Al": 14, "Mg": 2, "O": 50, "Sc": 2, "Si": 12}, "shows_crystalline_order": false, "formation_energy_ev_per_atom": -3.055, "r2scan_gap_ev": 4.75, "hse06_gap_ev": 5.877, "relaxation": {"converged": true, "steps": 7, "energy_change_ev": -0.094, "largest_force_left_ev_per_angstrom": 0.055}, "structure_from_the_learned_potential": {"cubic_cell_side_angstrom": 10.114, "positions_angstrom": {"Al": [[2.616, 4.424, 4.275], [6.619, 1.828, 8.739], [2.538, 8.062, 7.186], [4.202, 1.541, 3.471], [6.233, 4.46, 7.395], [5.256, 9.813, 6.327], [4.01, 3.357, 9.561], [8.242, 6.858, 8.171], [6.299, 2.013, 5.721], [2.721, 8.982, 4.8], [0.202, 5.77, 0.428], [4.831, 0.506, 0.576], [9.798, 1.826, 6.458], [1.935, 1.271, 0.927]], "Mg": [[6.774, 7.367, 5.857], [7.739, 9.372, 0.423]], "O": [[4.094, 5.141, 3.644], [5.017, 9.226, 9.682], [2.553, 0.342, 3.967], [1.406, 8.087, 5.699], [2.49, 2.488, 9.78], [9.716, 9.255, 9.947], [0.238, 4.022, 0.103], [5.139, 1.965, 9.695], [4.5, 4.195, 7.967], [0.987, 1.7, 2.325], [6.834, 9.304, 5.319], [7.102, 3.519, 8.643], [3.3, 6.548, 7.387], [0.615, 1.858, 5.035], [5.903, 2.435, 3.151], [0.181, 2.983, 7.659], [1.59, 8.533, 8.474], [6.573, 5.115, 1.421], [7.964, 0.64, 3.274], [5.029, 0.996, 4.971], [9.788, 0.37, 7.437], [8.984, 5.931, 9.392], [7.353, 8.087, 9.147], [9.361, 5.563, 1.888], [6.394, 0.377, 1.418], [1.054, 4.844, 3.693], [6.081, 6.539, 4.23], [9.438, 9.367, 4.876], [2.724, 4.421, 5.973], [4.797, 6.942, 1.884], [9.638, 6.885, 4.226], [7.896, 2.612, 1.433], [7.956, 0.833, 9.3], [3.75, 1.17, 1.768], [5.96, 1.143, 7.251], [3.678, 7.814, 4.042], [2.888, 2.726, 3.845], [8.08, 1.517, 5.653], [6.197, 3.733, 5.76], [3.51, 9.311, 6.352], [5.614, 8.307, 7.288], [2.046, 4.472, 8.54], [4.158, 4.595, 0.617], [0.426, 1.565, 9.745], [9.015, 7.523, 6.72], [2.076, 9.677, 0.66], [5.334, 6.564, 9.484], [8.412, 4.554, 4.052], [1.178, 7.157, 0.56], [7.013, 5.983, 7.254]], "Sc": [[8.14, 4.25, 0.389], [6.513, 4.53, 3.712]], "Si": [[9.549, 0.527, 9.001], [5.201, 5.788, 0.808], [9.675, 5.405, 3.486], [5.718, 8.031, 8.883], [1.03, 3.167, 9.058], [3.084, 4.972, 7.403], [7.066, 1.586, 2.309], [4.623, 6.679, 3.478], [9.896, 7.908, 5.429], [8.078, 0.083, 4.773], [1.19, 8.606, 10.007], [1.57, 1.666, 3.798]]}}, "structure_relaxed_by_dft": {"cubic_cell_side_angstrom": 10.114, "positions_angstrom": {"Al": [[2.595, 4.42, 4.293], [6.608, 1.814, 8.75], [2.532, 8.034, 7.177], [4.209, 1.559, 3.463], [6.225, 4.455, 7.408], [5.245, 9.802, 6.345], [4.018, 3.362, 9.578], [8.27, 6.841, 8.165], [6.282, 2.009, 5.737], [2.729, 9.006, 4.807], [0.23, 5.792, 0.429], [4.824, 0.48, 0.589], [9.83, 1.858, 6.459], [1.911, 1.278, 0.903]], "Mg": [[6.776, 7.347, 5.853], [7.759, 9.372, 0.402]], "O": [[4.039, 5.204, 3.682], [5.028, 9.22, 9.672], [2.516, 0.348, 3.963], [1.415, 8.071, 5.663], [2.493, 2.486, 9.755], [9.733, 9.28, 9.939], [0.262, 4.038, 0.134], [5.133, 1.945, 9.712], [4.494, 4.19, 7.979], [0.973, 1.695, 2.306], [6.833, 9.297, 5.337], [7.098, 3.507, 8.645], [3.308, 6.519, 7.303], [0.592, 1.918, 4.996], [5.901, 2.441, 3.129], [0.201, 3.019, 7.655], [1.534, 8.449, 8.451], [6.583, 5.118, 1.44], [7.965, 0.661, 3.298], [5.03, 0.982, 4.961], [9.832, 0.397, 7.431], [9.001, 5.934, 9.401], [7.359, 8.067, 9.143], [9.362, 5.582, 1.882], [6.399, 0.347, 1.434], [1.031, 4.831, 3.703], [6.098, 6.507, 4.21], [9.439, 9.365, 4.86], [2.689, 4.329, 5.997], [4.79, 6.946, 1.891], [9.6, 6.867, 4.236], [7.89, 2.579, 1.397], [7.958, 0.812, 9.261], [3.749, 1.159, 1.774], [5.94, 1.136, 7.257], [3.791, 7.91, 4.075], [2.884, 2.729, 3.815], [8.072, 1.515, 5.685], [6.185, 3.73, 5.766], [3.488, 9.326, 6.379], [5.6, 8.281, 7.292], [2.045, 4.521, 8.573], [4.17, 4.584, 0.649], [0.402, 1.596, 9.742], [9.022, 7.534, 6.722], [2.131, 9.704, 0.56], [5.335, 6.558, 9.505], [8.396, 4.542, 4.022], [1.181, 7.194, 0.625], [7.017, 5.976, 7.261]], "Sc": [[8.147, 4.246, 0.404], [6.515, 4.523, 3.712]], "Si": [[9.558, 0.541, 8.988], [5.205, 5.784, 0.832], [9.665, 5.398, 3.473], [5.732, 8.013, 8.886], [1.032, 3.196, 9.064], [3.067, 4.941, 7.397], [7.063, 1.582, 2.306], [4.626, 6.702, 3.491], [9.9, 7.907, 5.425], [8.073, 0.088, 4.801], [1.203, 8.604, 9.997], [1.56, 1.677, 3.776]]}}, "run_times": ["a learned potential's quench at 7 K/ps in LAMMPS, 4 melts to a run, 4 runs (401 atoms): 3,030 to 3,356 s each on 4 vCPUs (Intel Xeon).", "a learned potential's quench of 6 small cells in LAMMPS (80 atoms): 267 s on 4 vCPUs (AMD EPYC).", "r²SCAN relaxation, 6 runs (79 to 82 atoms): 19 to 93 s each on 16 vCPUs (AMD EPYC, Intel Xeon).", "r²SCAN single point, 6 runs (79 to 82 atoms): 5 to 14 s each on 16 vCPUs (AMD EPYC, Intel Xeon).", "HSE06 single point, 6 runs (79 to 82 atoms): 9 to 49 s each on 16 vCPUs (AMD EPYC, Intel Xeon)."]}